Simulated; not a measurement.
{"formula": "Y8Ge5Te", "space_group": "I-4", "property": "orbital make-up of the electronic states", "method": {"name": "r²SCAN, with Löwdin's projections of the states", "program": "our DFT code", "known_error": "In our tests on 61 crystals, our DFT code and VASP agreed within 0.05 eV on a centre and 1 point on a share nine times in ten, but another choice of orbitals often changes a share by 10 to 60% of itself, and typically moves a centre by 0.1 eV, or by 0.3 for an early metal's d and 0.7 for a metal's p."}, "notes": ["Our DFT code projects the states on free atoms' orbitals, made orthogonal by Löwdin's method, and our own script averages over energy, so counts and shares are approximate.", "A shell's centre is the mean energy of the middle 80% of its filled states, over all its element's atoms, and its marks are the means around their 10% and 90% points. Its count includes its share of the bonds, so a formally empty shell has one too.", "Energies are from the Fermi level, and states are counted down to −17 eV. A shell may have gaps between its marks, so its centre is a mean and needn't be a level. Weight in a distant band can pull a mark far out, and the centre too.", "Densities of states are of both spins, and are converged to about 5%, except beside narrow peaks and in dips. Those at the Fermi level are averaged over about 0.1 eV, so beside a steep edge they take in its tail.", "The rest of the states lies in shells that aren't named, such as most elements' outer s, or in no orbital, as between the atoms. Most metals' empty p shells aren't projected on, so their neighbours' counts and shares take in part of that weight.", "The d shell of Y is wide enough to take in part of the neighbours' states, so its weight in the filled states and at the Fermi level can be too high.", "These states are calculated without spin–orbit coupling, which would split Te 5p."], "caution": "The crystal's structure or ground state is in some doubt; see the notes after the results.", "structure": {"cell": {"a": 8.944, "c": 8.825}, "sites": [["Y", "8g", 0.0666, 0.3108, 0.9353], ["Y", "8g", 0.0698, 0.1704, 0.3133], ["Ge", "2a", 0, 0, 0], ["Ge", "8g", 0.1319, 0.2507, 0.6233], ["Te", "2c", 0, 0.5, 0.25]], "relaxed_in": "r²SCAN", "starting_structure": "a guess, made by putting other elements into a known structure and scaling its cell"}, "values": {"filled_shells": {"Y 4d": {"electrons_per_atom": 2.0, "centre_eV": -2.43, "lower_mark_eV": null, "upper_mark_eV": -0.5}, "Ge 4s": {"electrons_per_atom": 1.4, "centre_eV": -8.44, "lower_mark_eV": -9.0, "upper_mark_eV": -7.3}, "Ge 4p": {"electrons_per_atom": 3.2, "centre_eV": -2.16, "lower_mark_eV": -3.6, "upper_mark_eV": -1.2}, "Te 5s": {"electrons_per_atom": 1.6, "centre_eV": -12.85, "lower_mark_eV": -12.9, "upper_mark_eV": -12.0}, "Te 5p": {"electrons_per_atom": 4.4, "centre_eV": -4.62, "lower_mark_eV": -5.0, "upper_mark_eV": -2.7}}, "states_at_the_fermi_level_per_eV_per_atom": 0.55, "mean_states_per_eV_per_atom_in_ranges_from_the_fermi_level": {"−1.5 to 0 eV": 0.42, "−0.3 to 0 eV": 0.4, "0 to 0.3 eV": 0.83, "0 to 1.5 eV": 0.67}, "shares_at_the_fermi_level_percent": {"Y 4d": 87, "Ge 4p": 6, "Te 5p": 1, "the rest": 6}, "states_at_the_fermi_level_per_eV_per_atom_of_its_element": {"Y 4d": 0.84, "Ge 4s": 0.006, "Ge 4p": 0.086, "Te 5s": 0.007, "Te 5p": 0.047}}, "ground_state": {"method": "r²SCAN", "program": "our DFT code", "energy_above_hull_meV_per_atom": 49, "magnetic_order": "ferromagnetic"}, "notes_on_the_results": {"notes": ["Part of Y 4d lies far down, among the s bands, which pull its lower mark down to −7.1 eV, so that isn't given as a value.", "Within 1.5 eV of the Fermi level the density of states, per eV and atom and averaged over about 0.1 eV, is highest (1.03) at the lower end of that range. Within 1.5 eV of the Fermi level it is lowest (0.053) at −0.60 eV.", "The remaining notes are on the crystal's structure and ground state.", "DFT often gives a metal weak moments that the real one lacks, so this one's may not be real."]}, "run_times": {"this_property": ["Our DFT code, r²SCAN single point with density of states (14 atoms, 6×6×6 k-mesh, 11×11×11 k-mesh for the density of states, spin-polarised): 3.1 min on 16 vCPUs (AMD EPYC)."]}}